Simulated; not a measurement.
{"subject": "Segregation of Sb to the Σ9 (221)[1-10] symmetric tilt boundary of Mo (bcc)", "series": ["Guests at the Σ9 (221)[1-10] symmetric tilt boundary of Mo (bcc), in which the guest changes", "Sb at the grain boundaries of Mo (bcc), in which the boundary changes", "Sb at the Σ9 (221)[1-10] symmetric tilt boundary of bcc metals, in which the host changes"], "method": "Plane-wave PAW r²SCAN, at a cutoff of 450 eV, with no spin–orbit coupling, zero-point energy or entropy. The periodic cell has 144 sites and one guest for every 0.89 nm² of the boundary, 9.5 Å from its images. Its size is fixed, and its second boundary, whose atoms are held, is 12.9 Å away. The learned potential PET-MAD proposed forms at the boundary from 30 starts. r²SCAN relaxed 6 of those forms, mostly the likeliest to be lowest. The perfect crystal, in a cell of 128 sites, was searched likewise. The starts had the guest both on sites and in holes, and an atom that it replaces goes to the perfect crystal. A guest beside a vacancy wasn't tried, and a large one may lie lower there. Relaxations ran to 0.015 eV/Å, looser than the program's default, on 4 k-points with a Gaussian smearing of 0.25 eV. Each energy is a single point on 26 k-points, at a smearing of 0.15 eV, with a search for lower electronic states, extrapolated to no smearing. In those the program solves a few k-points and interpolates to the rest, which isn't its default, and the search's trials take a coarser mesh. The other cells' meshes are about as dense. The other methods are such single points on r²SCAN's lowest structures, scaled to their own volume of Mo: PBEsol (300 eV, lengths × 0.9932) and RPBE (300 eV, lengths × 1.008). Neighbours are an element's atoms up to 1.25 times as far as its nearest. A segregation energy is a form's energy less that of the guest's lowest form in the perfect crystal, so a negative one means that the boundary binds it. Whether the guest would dissolve or precipitate isn't tested.", "known_errors": "In our tests on 14 cases in metals, twice the area moved the lowest segregation energy by 0.04 eV on average (6% of the mean size, and at most 0.20 eV), and the change in the work of separation by 0.05 eV on average (5% of the mean size, and at most 0.39 eV). Harder searches on other potentials found a form over 0.05 eV lower, in the bulk or at the boundary, in none of 40 random cases, and on the faces in 1 of 40.", "lab_check": "This sort missed its lab check, of segregation energies in metals. Differences between guests' enthalpies in one metal were off by 0.43 eV, or 139% of their measured size. The median of three of our higher-energy boundaries stood for a polycrystal. Ours is the lowest site's energy at 0 K, while a measurement is made hot, and averages over many sites.", "clean_boundary": {"method": "r²SCAN", "crystal": "bcc", "sigma": 9, "disorientation_deg": 38.94, "energy_J_m2": 2.258, "excess_volume_A": 0.25, "work_of_separation_J_m2": 4.32, "roomiest_hole_radius_A": 2.11, "roomiest_hole_radius_in_the_bulk_A": 1.76, "repeat_in_coincidence_cells": 1, "found_by": "A search of 2,427 trials on interatomic potentials, ranked by the learned PET-MAD, varied the grains' slide, the boundary's number of atoms and its repeat, at the crystal's composition. r²SCAN relaxed the lowest candidates, and this is the lowest of those that ended soundly, or the simplest that ties with it. Another form lies within 3% of its energy."}, "in_the_perfect_crystal": [{"form": "in place of Mo", "r²SCAN": {"site_without_the_guest": {"neighbours": "14 Mo at a mean 2.91 Å", "Voronoi_volume_A3": 15.6}, "guest_to_neighbours_A": {"Mo": [2.79, 2.79, 2.79, 2.79, 2.8, 2.8, 2.8, 2.8, 3.15, 3.15, 3.15, 3.15, 3.15, 3.15]}, "guest_Voronoi_volume_A3": 16.5, "largest_move_of_the_host_A": 0.07, "guest_Bader_charge_e": -0.5}}], "at_the_boundary": [{"form": "in place of Mo, 1.0 Å from the plane (the roomiest site)", "such_places_per_nm2": 3.36, "r²SCAN": {"site_without_the_guest": {"neighbours": "13 Mo at a mean 3.01 Å", "Voronoi_volume_A3": 18.6}, "guest_to_neighbours_A": {"Mo": [2.84, 2.84, 2.86, 2.86, 2.94, 2.94, 3.12, 3.14, 3.14, 3.23, 3.26, 3.5, 3.5, 3.54]}, "guest_Voronoi_volume_A3": 19.8, "largest_move_of_the_host_A": 0.12, "guest_Bader_charge_e": -0.34, "segregation_energy_eV": -1.12}}, {"form": "in place of Mo, 0.8 Å from the plane", "such_places_per_nm2": 3.36, "r²SCAN": {"site_without_the_guest": {"neighbours": "11 Mo at a mean 2.83 Å", "Voronoi_volume_A3": 16.2}, "guest_to_neighbours_A": {"Mo": [2.64, 2.66, 2.77, 2.85, 2.87, 2.87, 2.91, 3.02, 3.02, 3.13, 3.13]}, "guest_Voronoi_volume_A3": 17.8, "largest_move_of_the_host_A": 0.15, "guest_Bader_charge_e": -0.63, "segregation_energy_eV": -0.9}}, {"form": "in place of Mo, 1.8 Å from the plane", "such_places_per_nm2": 3.36, "r²SCAN": {"site_without_the_guest": {"neighbours": "11 Mo at a mean 2.80 Å", "Voronoi_volume_A3": 15.4}, "guest_to_neighbours_A": {"Mo": [2.62, 2.64, 2.78, 2.81, 2.89, 2.89, 2.97, 3.01, 3.01, 3.17, 3.18]}, "guest_Voronoi_volume_A3": 17.9, "largest_move_of_the_host_A": 0.98, "guest_Bader_charge_e": -0.59, "segregation_energy_eV": -0.72}}, {"form": "in place of Mo, 1.1 Å from the plane", "such_places_per_nm2": 3.36, "r²SCAN": {"site_without_the_guest": {"neighbours": "12 Mo at a mean 2.92 Å", "Voronoi_volume_A3": 17.2}, "guest_to_neighbours_A": {"Mo": [2.77, 2.77, 2.83, 2.85, 2.85, 2.9, 2.9, 2.92, 2.93, 3.24, 3.28, 3.28, 3.33, 3.45]}, "guest_Voronoi_volume_A3": 18.0, "largest_move_of_the_host_A": 0.1, "guest_Bader_charge_e": -0.43, "segregation_energy_eV": -0.65}}, {"form": "in place of Mo, 0.5 Å from the plane (the tightest site)", "such_places_per_nm2": 3.36, "r²SCAN": {"site_without_the_guest": {"neighbours": "10 Mo at a mean 2.74 Å", "Voronoi_volume_A3": 14.9}, "guest_to_neighbours_A": {"Mo": [2.54, 2.59, 2.65, 2.77, 2.8, 2.81, 2.92, 2.92, 2.93, 2.93]}, "guest_Voronoi_volume_A3": 16.0, "largest_move_of_the_host_A": 0.15, "guest_Bader_charge_e": -0.64, "segregation_energy_eV": -0.59}}, {"form": "in place of Mo, 2.7 Å from the plane", "such_places_per_nm2": 3.36, "r²SCAN": {"site_without_the_guest": {"neighbours": "13 Mo at a mean 2.90 Å", "Voronoi_volume_A3": 16.6}, "guest_to_neighbours_A": {"Mo": [2.8, 2.8, 2.83, 2.83, 2.86, 2.9, 2.91, 2.91, 2.93, 2.98, 3.21, 3.3, 3.31]}, "guest_Voronoi_volume_A3": 17.9, "largest_move_of_the_host_A": 0.59, "guest_Bader_charge_e": -0.44, "segregation_energy_eV": -0.57}}], "lowest_form": {"segregation_energy_eV": {"r²SCAN": -1.12, "PBEsol": -1.11, "RPBE": -1.13}, "agreement": "The methods agree on the sign. In r²SCAN, PBEsol and RPBE the boundary binds the guest. They span 0.02 eV, or 2% of the largest."}, "cohesion": {"method": "The cell is parted at the weakest cut that was found for the clean boundary (others may be as weak) by 13 Å of vacuum, with a dipole correction, and relaxed. The change in the work of separation is the guest's energy on the faces less that in its lowest form at the boundary (Rice and Wang's measure), so a positive one strengthens it and a negative one embrittles it. This is ideal brittle parting, with no plasticity, and it matters only as far as the guest gathers there. r²SCAN relaxed 3 of the potential's forms on the faces. Some places that would also draw an added Mo atom out of the perfect crystal aren't counted for an added guest.", "lab_check": "This sort passed its lab check, of the sign of a guest's effect on cohesion in metals. Most of those measurements are loose, and the size of the change is unchecked.", "with_the_guest_in_its_lowest_form_on_or_just_under_either_face": {"form": "in place of Mo, 0.4 Å beyond the outermost plane of a face", "r²SCAN": {"site_without_the_guest": {"neighbours": "6 Mo at a mean 2.74 Å"}, "guest_off_that_site_A": 0.36, "guest_to_neighbours_A": {"Mo": [2.85, 2.88, 2.88, 2.91, 3.15, 3.18, 3.19]}, "largest_move_of_the_host_A": 0.13, "guest_Bader_charge_e": -0.5, "change_in_work_function_eV": 0.16, "segregation_energy_eV": -3.53}, "change_in_work_of_separation_eV_per_guest": {"r²SCAN": -2.41, "PBEsol": -2.32, "RPBE": -2.24}, "at_this_coverage": {"r²SCAN": {"J_m2": -0.43, "percent_of_the_clean_work": -10.0}}, "agreement": "The methods agree on the sign. In r²SCAN, PBEsol and RPBE it lowers the work of separation of the boundary. They span 0.17 eV, or 7% of the largest."}, "with_the_guest_left_where_that_cut_finds_it": {"form": "in place of Mo, 0.4 Å beneath the outermost plane of a face, though open to the vacuum", "r²SCAN": {"site_without_the_guest": {"neighbours": "10 Mo at a mean 2.84 Å"}, "guest_off_that_site_A": 0.57, "guest_to_neighbours_A": {"Mo": [2.82, 2.82, 2.87, 2.87, 3.05, 3.07, 3.08, 3.13, 3.51, 3.51]}, "largest_move_of_the_host_A": 0.09, "guest_Bader_charge_e": -0.48, "change_in_work_function_eV": -0.06, "segregation_energy_eV": -2.71}, "change_in_work_of_separation_eV_per_guest": {"r²SCAN": -1.59, "PBEsol": -1.54, "RPBE": -1.48}, "at_this_coverage": {"r²SCAN": {"J_m2": -0.29, "percent_of_the_clean_work": -6.6}}, "agreement": "The methods agree on the sign. In r²SCAN, PBEsol and RPBE it lowers the work of this parting, which isn't the easiest. They span 0.11 eV, or 7% of the largest."}}, "structure": {"about": "The lowest form at the boundary, relaxed in r²SCAN, in Å, from the guest outwards. The boundary is normal to z.", "cell": [[6.684, 6.684, 0.0], [-6.684, 6.684, 0.0], [0.0, 0.0, 25.712]], "atoms": "Sb 0.00 0.00 0.00; Mo 2.29 -1.67 -0.21; Mo -2.29 -1.67 -0.21; Mo -2.29 1.30 1.10; Mo 2.29 1.30 1.10; Mo -2.24 1.12 -1.54; Mo 2.24 1.12 -1.54; Mo 0.00 -3.12 -0.21; Mo 0.00 0.62 3.08; Mo 0.00 -2.31 2.12; Mo 0.00 2.82 1.57; Mo 0.00 2.62 -1.94; Mo -2.24 -0.87 2.55; Mo 2.24 -0.87 2.55; Mo 0.00 0.43 -3.51; Mo 0.00 -2.50 -2.57; Mo -2.22 -1.06 -2.99; Mo 2.22 -1.06 -2.99; Mo 2.20 3.54 -0.22; Mo -2.20 3.55 -0.22; Mo -4.48 -0.11 0.25; Mo 4.48 -0.12 0.25; Mo -2.23 -3.87 1.54; Mo 2.24 -3.87 1.54; Mo 2.24 2.09 3.65; Mo -2.24 2.09 3.64; Mo 0.00 -1.60 4.67; Mo -2.24 1.90 -4.03; Mo 2.24 1.90 -4.03; Mo -2.24 -4.10 -1.86; Mo 2.24 -4.10 -1.86; Mo 0.00 5.07 -0.20; Mo 2.22 4.37 2.10; Mo -2.22 4.37 2.10; Mo 0.00 -1.81 -5.09; Mo -2.23 4.21 -2.55; Mo 2.23 4.21 -2.55; Mo -4.48 0.62 3.08; Mo 4.48 0.62 3.08; Mo 0.00 3.59 4.14; Mo 0.00 -5.38 1.05; Mo 2.24 -3.09 4.15; Mo -2.24 -3.09 4.15; Mo -2.23 -0.11 5.19; Mo 2.23 -0.11 5.19; Mo -4.46 0.43 -3.46; Mo 4.46 0.44 -3.46; Mo 0.00 3.39 -4.54; Mo 0.00 -5.56 -1.53; Mo 0.00 -4.58 3.62; Mo 0.00 1.37 5.70; Mo -2.23 -3.30 -4.54; Mo 2.23 -3.30 -4.54; Mo -2.23 -0.33 -5.61; Mo 2.23 -0.33 -5.61; Mo 0.00 1.16 -6.10; Mo 0.00 -4.77 -4.01; Mo 0.00 5.82 2.53; Mo 0.00 5.64 -2.97; Mo 4.45 -1.60 4.66; Mo -4.45 -1.60 4.66; Mo -4.46 -1.80 -5.07; Mo 4.46 -1.80 -5.07; Mo 2.23 2.86 6.24; Mo -2.23 2.86 6.24; Mo 0.00 -3.82 6.24; Mo 0.00 -0.84 7.28; Mo -4.46 1.37 5.71; Mo 4.46 1.37 5.71; Mo -2.23 2.65 -6.64; Mo 2.23 2.65 -6.64; Mo 2.23 -2.34 6.77; Mo -2.23 -2.34 6.77; Mo -4.46 1.16 -6.11; Mo 4.46 1.16 -6.11; Mo 0.00 -1.07 -7.69; Mo 0.00 -4.04 -6.64; Mo -2.23 -2.55 -7.17; Mo 2.23 -2.55 -7.17; Mo 0.00 4.35 6.76; Mo 2.23 0.64 7.79; Mo -2.23 0.64 7.79; Mo 0.00 4.14 -7.17; Mo 0.00 6.56 5.20; Mo 0.00 6.36 -5.59; Mo 2.23 0.42 -8.21; Mo -2.23 0.42 -8.21; Mo -4.45 -0.84 7.28; Mo 4.45 -0.84 7.28; Mo 0.00 2.14 8.35; Mo 0.00 1.91 -8.74; Mo -4.46 -1.07 -7.69; Mo 4.46 -1.07 -7.69; Mo 0.00 -3.07 8.85; Mo -4.46 2.14 8.34; Mo 4.46 2.14 8.34; Mo 0.00 -3.27 -9.24; Mo 2.23 -1.59 9.42; Mo -2.23 -1.59 9.42; Mo 2.23 3.61 8.85; Mo -2.23 3.61 8.85; Mo 0.00 -6.05 7.80; Mo 0.00 -0.10 9.90; Mo -4.45 1.91 -8.73; Mo 4.46 1.91 -8.73; Mo 2.23 3.41 -9.24; Mo -2.23 3.41 -9.24; Mo -2.23 -1.81 -9.80; Mo 2.23 -1.81 -9.80; Mo 0.00 -6.27 -8.22; Mo 0.00 -0.33 -10.35; Mo -2.23 1.33 10.31; Mo 2.23 1.33 10.31; Mo 0.00 5.10 9.42; Mo -4.46 -0.10 9.90; Mo 4.45 -0.10 9.90; Mo 0.00 4.88 -9.80; Mo -2.23 1.12 -10.77; Mo 2.23 1.12 -10.77; Mo -4.46 -0.33 -10.35; Mo 4.46 -0.32 -10.35; Mo 0.00 2.94 11.02; Mo 0.00 -2.26 11.32; Mo 0.00 -5.36 10.31; Mo 0.00 2.69 -11.32; Mo -2.23 -3.74 11.02; Mo 2.23 -3.74 11.02; Mo 0.00 -2.49 -11.82; Mo 0.00 -5.56 -10.76; Mo -2.23 -4.00 -11.33; Mo 2.23 -4.00 -11.33; Mo -2.23 4.42 11.32; Mo 2.23 4.42 11.32; Mo 0.00 0.43 12.66; Mo -2.23 4.20 -11.82; Mo 2.23 4.20 -11.82; Mo -2.23 -1.08 -12.63; Mo 2.23 -1.08 -12.63; Mo -2.23 1.95 12.64; Mo 2.23 1.95 12.64; Mo -4.45 0.43 12.66; Mo 4.46 0.43 12.66; Mo 0.00 -4.74 12.64; Mo 0.00 5.60 -12.63"}, "run_times": ["relaxations with the learned potential PET-MAD, which propose the guest's sites, 3 runs (128 to 144 atoms): 80 to 407 s each on 16 vCPUs (AMD EPYC, Intel Xeon).", "r²SCAN relaxation, 14 runs (128 to 144 atoms): 177 to 701 s each on 8 vCPUs (AMD EPYC, Intel Xeon).", "r²SCAN single point, with a search for lower electronic states, in the DFT code, 7 runs (128 to 144 atoms): 340 to 1,328 s each on 16 vCPUs (AMD EPYC, Intel Xeon, Intel Xeon 6975P-C).", "PBEsol stresses of the perfect crystal, for its lattice, in the DFT code (1 atoms): 5 s on 16 vCPUs (AMD EPYC).", "PBEsol single point, with a search for lower electronic states, in the DFT code, 2 runs (128 atoms): 144 to 283 s each on 16 vCPUs (AMD EPYC, Intel Xeon).", "RPBE stresses of the perfect crystal, for its lattice, in the DFT code (1 atoms): 4 s on 16 vCPUs (AMD EPYC).", "RPBE single point, with a search for lower electronic states, in the DFT code, 2 runs (128 atoms): 100 to 684 s each on 16 vCPUs (AMD EPYC, Intel Xeon).", "r²SCAN single point, with a search for lower electronic states, in the DFT code, 4 runs (144 atoms): 38 to 77 s each on one H100.", "PBEsol single point, with a search for lower electronic states, in the DFT code, 3 runs (144 atoms): 20 to 34 s each on one H100.", "PBEsol single point, with a search for lower electronic states, in the DFT code, 2 runs (144 atoms): 23 to 28 s each on one H200.", "RPBE single point, with a search for lower electronic states, in the DFT code, 3 runs (144 atoms): 21 to 37 s each on one H100.", "RPBE single point, with a search for lower electronic states, in the DFT code, 2 runs (144 atoms): 20 to 29 s each on one H200.", "r²SCAN relaxation, in which at least one calculation stopped for want of memory: 480 s on 8 vCPUs (AMD EPYC).", "r²SCAN relaxation (144 atoms): 19 s on one H200.", "r²SCAN relaxation, 4 runs (144 to 145 atoms): 16 to 25 s each on one H100.", "r²SCAN single point, with a search for lower electronic states, in the DFT code (144 atoms): 61 s on one H200."]}